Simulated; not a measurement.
{"property": "local vibrational modes of a defect", "host": "monoclinic HfO₂", "formula": "HfO2", "defect": "an interstitial H paired with an interstitial N", "symbol": "H_i–N_i", "charge": "+2", "space_group_of_the_host": "P2_1/c", "series": ["Local modes of an interstitial H paired with another defect, in monoclinic HfO₂", "Local modes of H_i–N_i in monoclinic HfO₂, by charge", "Local modes of H_i–N_i(+2) across hosts"], "method": "Every value is calculated by DFT, and not measured, in the plane-wave PAW program VASP 6.6.1, and is in the meta-GGA r²SCAN unless it's under another method's name. The cell has 96 sites, on the lattice of r²SCAN in our DFT code, with one mean-value k-point, a cutoff of 500 eV and the PAW files H_GW, Hf_sv_GW, N_GW_new and O_GW_new. Its charge has a uniform background, and its forces no correction for that. Each run began with a rough one in PBEsol, from neutral atoms, whose mismatch in charge can set off a BRMIX warning there. The form and spin that it starts from were the lowest at this charge in HSE06, in a search of many sites, shapes and spins in our DFT code, on an earlier build, in which this charge is stable for some Fermi levels. That leaves out states whose carrier spreads into the host's bands. Such a search misses a lower form in about 4% of cases. r²SCAN relaxed that start, and moved each light atom (H#2 and N#1) by ±0.02 Å along three axes. The other force constants began as the perfect supercell's in r²SCAN, with guessed springs for new bonds. Those that a local mode needs were then calculated, by further moves along it, until at least 95% of it lay along calculated moves. That analysis is by our own code. To compare methods, the screened hybrid HSE06 and the GGAs PBEsol and RPBE were each set to relax the defect in that cell, and to move it there along the highest of those modes, up to three (only the highest of a degenerate set), allowing for a small change in their shape. All keep that one lattice. Each method's own would change its values. A stretch's anharmonic levels solve Schrödinger's equation on r²SCAN's curve along that mode alone. That leaves out its coupling to bends, rotation and the neighbours' own motion, which matters most for H between two atoms or in a strong hydrogen bond. There is no dispersion term, spin–orbit coupling, temperature or zero-point expansion of the lattice.", "lab_check": "For modes of H, r²SCAN passed a check against 43 measured lines, mostly stretches, in Si, Ge, III–V and II–VI compounds and oxides. Taking the anharmonic fundamental where one is given, it was 3.3% off on average and 12% at worst, and its changes between defects in one host were 15% off, with the right sign in all 61 that were over 3%. Ten of those stretches have only a harmonic value, which was 5% too high on average. With the same anharmonic shifts, HSE06 was about 4% off (mostly too high), PBEsol 6% (mostly too low) and RPBE 3%. For modes of heavier atoms, r²SCAN passed a check against 45 measured lines in semiconductors, with none in an oxide. It found no mode for one. Its harmonic values of the rest were 2.0% off on average and 9% at worst, and its changes between defects in one host were 8% off, with the right sign in 269 of the 270 that were over 3%. HSE06 was about 2% off, and PBEsol and RPBE 3 to 4% too low. Over both H and heavier atoms, 45 isotope shifts were 4.6% off. Most of the measured lines were read in abstracts, reviews and tables, and no mode in a gap of the host's bands was among them.", "known_error": "In 95 defects in oxides, nitrides and other crystals with wide gaps, a cell of about twice this size changed local modes by 0.5% on average and 2.6% at most, but for one that relaxed otherwise. A 2×2×2 k-mesh changed those of about 120 defects by 0.2% on average and 3% at most. Harder PAW files at 950 eV changed 115 defects' modes by 0.5% on average and 7% at most. Moving every atom changed three defects' by at most 0.2%. A mode near a band's edge can count as local in one cell and not in another, and one can be missed if it's weakly localised, above all in a gap, or if it lies mostly on a displaced neighbour. Under 1,000 cm⁻¹ HSE06's values, which come from its forces, are now and then rough. ", "definitions": "A local mode here lies outside the perfect crystal's phonon bands (over 1% above their top, or in a gap and 2.5% clear of them), and has at least 30% of its kinetic energy on the light atoms and their neighbours. The defect's other atoms may have modes of their own, which are given apart, and only where they were calculated and lie over 2% above the bands. The point group is that of the atoms within about 3 Å of the defect, to 0.05 Å. Modes that it makes degenerate are given as one, at their mean, since the cell's shape and its k-points can split them, and can lower the point group too. Wavenumbers are harmonic unless they're called anharmonic, and are for each element's commonest isotope. Whether a mode shows in infrared absorption or Raman scattering isn't calculated. A light atom's force constants and own wavenumbers are with every other atom held, along its three principal axes, and aren't lines of a spectrum. Its quartiles are those of the wavenumbers among which its kinetic energy along that axis is shared once all atoms move. Inside the host's bands these are rough, since they rest mostly on the perfect crystal's force constants, and are no sharp lines. A small v is a vacancy.", "notes": ["In the search r²SCAN preferred a somewhat different structure, so in r²SCAN this one may be metastable."], "structure_in_r²SCAN": {"shape": "One N lies between the sites, with 1 H at 1.03 Å, 2 O at 1.43 to 1.44 Å and 3 Hf at 2.45 to 2.93 Å. One H lies between the sites, with 1 N at 1.03 Å and 5 O at 1.95 to 2.11 Å. Those two atoms are 1.03 Å apart.", "point_group": "C1", "atoms_Å": {"N#1": "0.000 0.000 0.000", "H#2": "0.709 -0.373 0.649", "O#3": "0.472 1.305 -0.362", "O#4": "0.140 -0.850 -1.156", "Hf#5": "2.137 0.051 -1.202", "Hf#6": "-1.508 -0.342 1.952", "Hf#7": "-1.127 -2.640 -0.586", "O#8": "0.226 0.767 2.275"}, "largest_force_left_eV/Å": 0.009}, "electrons_in_r²SCAN": {"net_spin_μB": 0, "least_gap_within_one_spin_at_the_k_point_eV": 4.77, "energies_of_other_net_spins_above_it_unrelaxed_eV": {"2 μB": 4.79}}, "top_of_the_host's_phonon_bands_in_r²SCAN": "820 cm⁻¹, from the force constants of a perfect cell of 144 sites. Those lack the long-range field of the longest longitudinal optical waves, which may lie higher, or in a gap. Without that field a gap among the optical bands can also close, and a mode in it then isn't listed.", "local_modes": [{"r²SCAN_wavenumber_cm⁻¹": 3244, "degeneracy": 1, "lies": "295% above the host's phonon bands", "motion": "It mainly stretches N#1–H#2.", "shares_of_its_kinetic_energy": {"H#2": 0.93, "N#1": 0.07}, "moves_for_a_longest_of_1": {"N#1": "-0.05 0.03 -0.05", "H#2": "0.69 -0.36 0.63"}, "changes_of_bonds_with_those_moves": {"N#1–H#2": 1.07, "H#2–Hf#5": 0.14, "H#2–Hf#6": 0.28}, "isotopes_in_r²SCAN": [{"change": "D in place of H at H#2", "wavenumber_cm⁻¹": 2376, "shift_cm⁻¹": -868.4, "ratio_of_H's_to_D's": 1.365}, {"change": "¹⁵N in place of ¹⁴N at N#1", "wavenumber_cm⁻¹": 3237, "shift_cm⁻¹": -7.5}], "anharmonic_in_r²SCAN": {"fundamental_cm⁻¹": 3079, "change_from_the_harmonic_%": -5.1, "first_overtone_cm⁻¹": 5992, "fundamental_with_D_cm⁻¹": 2288, "ratio_of_H's_to_D's": 1.346, "change_in_N#1–H#2_in_Å_and_energy_in_eV": ["-0.268 2.566", "-0.134 0.446", "0.000 0.000", "0.134 0.244", "0.268 0.745", "0.401 1.301", "0.535 1.831"]}, "by_method_cm⁻¹": {"r²SCAN": 3244, "HSE06": 3317, "PBEsol": 3064, "RPBE": 3165}, "methods'_range_as_%_of_their_mean": 7.9}, {"r²SCAN_wavenumber_cm⁻¹": 1395, "degeneracy": 1, "lies": "70% above the host's phonon bands", "motion": "H#2 moves across its bond to N#1: a bend, or wag.", "shares_of_its_kinetic_energy": {"H#2": 0.93, "O#3": 0.04, "N#1": 0.02}, "moves_for_a_longest_of_1": {"H#2": "-0.39 -0.92 -0.06"}, "changes_of_bonds_with_those_moves": {"H#2–Hf#5": 0.35, "H#2–Hf#6": -0.3}, "isotopes_in_r²SCAN": [{"change": "D in place of H at H#2", "no_value": "It then mixes with other modes, or no longer counts as local."}, {"change": "¹⁸O in place of ¹⁶O at O#3", "wavenumber_cm⁻¹": 1392, "shift_cm⁻¹": -2.7}], "by_method_cm⁻¹": {"r²SCAN": 1395, "HSE06": 1423, "PBEsol": 1304, "RPBE": 1353}, "methods'_range_as_%_of_their_mean": 8.7}, {"r²SCAN_wavenumber_cm⁻¹": 1339, "degeneracy": 1, "lies": "63% above the host's phonon bands", "motion": "H#2 moves across its bond to N#1: a bend, or wag.", "shares_of_its_kinetic_energy": {"H#2": 0.88, "N#1": 0.06, "O#4": 0.04}, "moves_for_a_longest_of_1": {"N#1": "0.06 -0.03 0.02", "H#2": "-0.55 0.20 0.81", "O#4": "-0.03 -0.01 -0.05"}, "changes_of_bonds_with_those_moves": {"H#2–Hf#5": 0.93, "H#2–Hf#6": -0.89}, "isotopes_in_r²SCAN": [{"change": "D in place of H at H#2", "no_value": "It then mixes with other modes, or no longer counts as local."}, {"change": "¹⁵N in place of ¹⁴N at N#1", "wavenumber_cm⁻¹": 1336, "shift_cm⁻¹": -2.8}, {"change": "¹⁸O in place of ¹⁶O at O#4", "wavenumber_cm⁻¹": 1336, "shift_cm⁻¹": -3.3}], "by_method_cm⁻¹": {"r²SCAN": 1339, "HSE06": 1359, "PBEsol": 1261, "RPBE": 1295}, "methods'_range_as_%_of_their_mean": 7.5}, {"r²SCAN_wavenumber_cm⁻¹": 924, "degeneracy": 1, "lies": "13% above the host's phonon bands", "shares_of_its_kinetic_energy": {"N#1": 0.58, "O#3": 0.21, "O#4": 0.18}, "moves_for_a_longest_of_1": {"N#1": "-0.44 -0.29 0.85", "H#2": "0.59 -0.17 -0.16", "O#3": "0.13 0.48 -0.28", "O#4": "0.09 -0.14 -0.49"}, "changes_of_bonds_with_those_moves": {"H#2–Hf#5": -0.45, "H#2–Hf#6": 0.59, "N#1–O#3": 1.17, "N#1–O#4": 1.03, "N#1–Hf#5": 0.81, "N#1–Hf#6": -0.98, "N#1–Hf#7": -0.26}, "isotopes_in_r²SCAN": [{"change": "¹⁵N in place of ¹⁴N at N#1", "wavenumber_cm⁻¹": 907, "shift_cm⁻¹": -18.0}]}], "light_atoms_in_r²SCAN": [{"atom": "H#2", "neighbours_Å": {"N#1": 1.031, "Hf#5": 2.376, "Hf#6": 2.571}, "nearest_N_O_or_F_that_it_faces": "O#8, at 2.04 Å from it and 2.41 Å from N#1, with an angle of 98° at the H", "principal_axes": [{"axis": "-0.68 0.36 -0.64", "force_constant_eV/Å²": 36.4, "own_wavenumber_cm⁻¹": 3133, "quartiles_cm⁻¹": [3240, 3240, 3240]}, {"axis": "0.35 0.92 0.15", "force_constant_eV/Å²": 6.77, "own_wavenumber_cm⁻¹": 1352, "quartiles_cm⁻¹": [1390, 1390, 1390]}, {"axis": "0.65 -0.13 -0.75", "force_constant_eV/Å²": 5.98, "own_wavenumber_cm⁻¹": 1270, "quartiles_cm⁻¹": [1340, 1340, 1340]}], "harmonic_zero_point_energy_saved_by_D_meV": 101}, {"atom": "N#1", "neighbours_Å": {"H#2": 1.031, "O#3": 1.434, "O#4": 1.442, "Hf#5": 2.453, "Hf#6": 2.49, "Hf#7": 2.929}, "principal_axes": [{"axis": "-0.60 0.42 -0.68", "force_constant_eV/Å²": 53.9, "own_wavenumber_cm⁻¹": 1023, "quartiles_cm⁻¹": [310, 480, 610]}, {"axis": "0.74 -0.03 -0.67", "force_constant_eV/Å²": 28.7, "own_wavenumber_cm⁻¹": 746, "quartiles_cm⁻¹": [450, 830, 920]}, {"axis": "0.31 0.91 0.29", "force_constant_eV/Å²": 24.3, "own_wavenumber_cm⁻¹": 687, "quartiles_cm⁻¹": [350, 830, 830]}]}], "bonds_by_method_Å": {"H#2···O#8": {"r²SCAN": 2.043, "HSE06": 2.044, "PBEsol": 2.036, "RPBE": 2.032}, "N#1–H#2": {"r²SCAN": 1.031, "HSE06": 1.027, "PBEsol": 1.051, "RPBE": 1.038}}, "host_crystal": {"primitive_cell_Å": ["5.1136 0.0000 -0.0068", "0.0000 5.1816 0.0000", "-0.8647 0.0000 5.2237"], "supercell_matrices": {"96 sites": [[0, 0, -2], [2, 0, 1], [-1, -2, 0]]}}, "run_times": ["r²SCAN relaxation, force constants and local modes, in VASP, in the small cell (98 atoms): 2,918 s on 32 vCPUs (AMD EPYC).", "HSE06 relaxation and displacements, in VASP, in the small cell (98 atoms): 5,371 s on 32 vCPUs (AMD EPYC).", "PBEsol relaxation and displacements, in VASP, in the small cell (98 atoms): 1,036 s on 16 vCPUs (AMD EPYC).", "RPBE relaxation and displacements, in VASP, in the small cell (98 atoms): 789 s on 16 vCPUs (AMD EPYC).", "r²SCAN single point at another spin, in VASP, in the small cell (98 atoms): 215 s on 32 vCPUs (Intel Xeon)."]}